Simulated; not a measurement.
{"formula": "CmOBr", "space_group": "P4/nmm", "property": "orbital make-up of the electronic states", "method": {"name": "r²SCAN+rVV10, with Löwdin's projections of the states", "program": "our DFT code", "known_error": "In our tests on 61 crystals, our DFT code and VASP agreed within 0.05 eV on a centre and 1 point on a share nine times in ten, but another choice of orbitals often changes a share by 10 to 60% of itself, and typically moves a centre by 0.1 eV, or by 0.3 for an early metal's d and 0.7 for a metal's p."}, "notes": ["Our DFT code projects the states on free atoms' orbitals, made orthogonal by Löwdin's method, and our own script averages over energy, so counts and shares are approximate.", "A shell's centre is the mean energy of the middle 80% of its filled states, over all its element's atoms, and its marks are the means around their 10% and 90% points. Its count includes its share of the bonds, so a formally empty shell has one too.", "What a shell has below the lowest energy that is counted, as in the 2s bands of N, O and F, is left out, so its count can be short.", "Energies are from the valence-band top, and states are counted down to −12 eV. A shell may have gaps between its marks, so its centre is a mean and needn't be a level. Weight in a distant band can pull a mark far out, and the centre too.", "In reality the 5f states of Cm are much changed by spin–orbit coupling and by correlation, which are left out, so their figures are only a rough guide.", "The shares of the highest filled and the lowest empty state are means over any states that are degenerate with them. Those within 0.3 eV can differ, since a flatter band nearby can outweigh that state.", "The rest of the states lies in shells that aren't named, such as most elements' outer s, or in no orbital, as between the atoms. Most metals' empty p shells aren't projected on, so their neighbours' counts and shares take in part of that weight.", "The d shell of Cm is wide enough to take in part of the neighbours' states, so its weight in the filled states can be too high.", "These states are calculated without spin–orbit coupling, which would split Br 4p.", "The remaining notes are on the crystal's structure and ground state.", "Nearly all the compounds of Cm from which the hull is built are copies of like elements' compounds, so a missing competing phase is likelier than usual.", "The gap in r²SCAN+rVV10 is typically 20 to 30% too narrow, by our tests.", "With spin–orbit coupling a gap in r²SCAN+rVV10 is usually too narrow, so it needn't be nearer the real one than the gap without.", "r²SCAN+rVV10 can choose the wrong magnetic order, or give one to a crystal that really has none."], "caution": "The crystal's structure or ground state is in some doubt; see the notes after the results.", "values": {"filled_shells": {"Cm 6d": {"electrons_per_atom": 1.2, "centre_eV": -3.02, "lower_mark_eV": -4.2, "upper_mark_eV": -1.1}, "Cm 5f": {"electrons_per_atom": 7.1, "centre_eV": -1.13, "lower_mark_eV": -2.4, "upper_mark_eV": -0.5}, "O 2p": {"electrons_per_atom": 4.8, "centre_eV": -2.66, "lower_mark_eV": -4.0, "upper_mark_eV": -0.6}, "Br 4p": {"electrons_per_atom": 5.4, "centre_eV": -2.17, "lower_mark_eV": -3.6, "upper_mark_eV": -0.8}}, "shares_within_0.3_eV_of_the_valence_band_top_percent": {"Cm 5f": 59, "O 2p": 29, "Cm 6d": 6, "Br 4p": 5, "the rest": 1}, "shares_within_0.3_eV_of_the_conduction_band_bottom_percent": {"Cm 5f": 86, "Cm 6d": 10, "Br 4p": 1, "the rest": 3}, "shares_of_the_highest_filled_state_percent": {"Cm 5f": 57, "O 2p": 35, "Cm 6d": 8}, "shares_of_the_lowest_empty_state_percent": {"Cm 5f": 72, "Cm 6d": 22, "the rest": 6}}, "structure": {"origin_choice": 2, "cell": {"a": 3.953, "c": 7.832}, "sites": [["Cm", "2c", 0.25, 0.25, 0.1531], ["O", "2a", 0.75, 0.25, 0], ["Br", "2c", 0.25, 0.25, 0.6502]], "relaxed_in": "r²SCAN+rVV10", "starting_structure": "a guess, made by putting other elements into another crystal's structure, with its cell estimated from like compounds, by learned potentials and a fit to DFT's volumes"}, "ground_state": {"method": "r²SCAN+rVV10", "program": "our DFT code", "energy_above_hull_meV_per_atom": 0, "magnetic_order": "antiferromagnetic"}, "notes_on_the_results": {"notes": ["The remaining notes are on the crystal's structure and ground state.", "In rougher runs, whose k-points may differ, another magnetic order lies only 0.5 meV per Cm above the one that is given, and has a gap in r²SCAN+rVV10 that is about 0.5 eV wider."]}, "run_times": {"this_property": ["Our DFT code, r²SCAN+rVV10 single point with density of states (6 atoms, 196 k-points, 1,372-point k-mesh for the density of states, spin-polarised): 33 s on 16 vCPUs (Intel Xeon)."]}}